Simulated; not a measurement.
{"formula": "Hf6GeSb2", "space_group": "P-62m", "property": "plasma frequency and Fermi velocity", "method": {"name": "r²SCAN", "program": "The DFT code and BoltzTraP2 26.3.1", "known_error": "In our tests on 28 metals, its plasma frequencies missed the measured ones by 13% in the median and were mostly too high, most of all in the magnets Fe and FeSn, at 1.7 and 2.6 times the measured."}, "notes": ["BoltzTraP2 interpolated the bands from 260 irreducible k-points. The sums over the Fermi surface are at 300 K, without spin–orbit coupling. The plasma frequency is Drude's, unscreened. All electrons are taken to have one mean free path λ, which isn't calculated. Correlations that make electrons heavier are left out."], "structure": {"cell": {"a": 7.474, "c": 3.902}, "sites": [["Hf", "3f", 0.3979, 0, 0], ["Hf", "3g", 0.7558, 0, 0.5], ["Ge", "1a", 0, 0, 0], ["Sb", "2d", "1/3", "2/3", 0.5]], "relaxed_in": "r²SCAN", "starting_structure": "a guess, made by putting other elements into another crystal's structure, and relaxing or resizing it with learned potentials"}, "values": {"plasma_frequency_eV": 1.79, "rms_fermi_velocity_1e5_m_per_s": 3.02, "resistivity_times_mean_free_path_1e-16_ohm_m2": 49.6, "lowest_plasma_frequency_eV": 1.75, "highest_plasma_frequency_eV": 1.88, "resistivity_times_mean_free_path_along_best_axis_1e-16_ohm_m2": 47.7, "resistivity_times_mean_free_path_along_worst_axis_1e-16_ohm_m2": 50.6}, "ground_state": {"method": "r²SCAN", "program": "dft", "energy_above_hull_meV_per_atom": 0, "magnetic_order": "none"}, "notes_on_the_results": {"notes": ["The plasma frequency is 1.75 eV in the ab plane and 1.88 along c, with a root mean square of 1.79. On their own k-mesh, these sums have 0.28 states per eV and atom at the Fermi level.", "The resistivity times λ is 50.6 × 10⁻¹⁶ Ω m² in the ab plane and 47.7 along c, with a harmonic mean of 49.6."]}, "run_times": {"this_property": ["r²SCAN single point with band energies, 2 runs (9 atoms, 270 k-points): 24 s (bands at 56 k-points) and 37 s (bands at 108 k-points) on 4 vCPUs (AMD EPYC).", "r²SCAN single point with band energies, 3 runs (9 atoms, 270 k-points): from 24 s (bands at 260 k-points) to 36 s (bands at 320 k-points) on 16 vCPUs (AMD EPYC), summing to 94 s.", "BoltzTraP2, band interpolation and Boltzmann transport, 3 runs (9 atoms, 7 bands): from 3 s (108 irreducible k-points) to 4 s (260 irreducible k-points) on 4 vCPUs (AMD EPYC), summing to 11 s.", "Together these used 30 vCPU-minutes."]}}